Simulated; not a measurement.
{"formula": "Ta7Ir", "space_group": "Pm-3", "property": "orbital make-up of the electronic states", "method": {"name": "r²SCAN, with Löwdin's projections of the states", "program": "our DFT code", "known_error": "In our tests on 61 crystals, our DFT code and VASP agreed within 0.05 eV on a centre and 1 point on a share nine times in ten, but another choice of orbitals often changes a share by 10 to 60% of itself, and typically moves a centre by 0.1 eV, or by 0.3 for an early metal's d and 0.7 for a metal's p."}, "notes": ["Our DFT code projects the states on free atoms' orbitals, made orthogonal by Löwdin's method, and our own script averages over energy, so counts and shares are approximate.", "A shell's centre is the mean energy of the middle 80% of its filled states, over all its element's atoms, and its marks are the means around their 10% and 90% points. Its count includes its share of the bonds, so a formally empty shell has one too.", "Energies are from the Fermi level, and states are counted down to −12 eV, or −17 for Ta 5d. A shell may have gaps between its marks, so its centre is a mean and needn't be a level. Weight in a distant band can pull a mark far out, and the centre too.", "Densities of states are of both spins, and are converged to about 5%, except beside narrow peaks and in dips. Those at the Fermi level are averaged over about 0.1 eV, so beside a steep edge they take in its tail.", "The rest of the states lies in shells that aren't named, such as most elements' outer s, or in no orbital, as between the atoms. Most metals' empty p shells aren't projected on, so their neighbours' counts and shares take in part of that weight.", "These states are calculated without spin–orbit coupling, which would split Ir 5d and Ta 5d."], "structure": {"cell": {"a": 5.206}, "sites": [["Ta", "1a", 0, 0, 0], ["Ta", "6f", 0.2525, 0, 0.5], ["Ir", "1b", 0.5, 0.5, 0.5]], "relaxed_in": "r²SCAN", "starting_structure": "a guess, made by putting other elements into another crystal's structure, and relaxing or resizing it with learned potentials"}, "values": {"filled_shells": {"Ta 5d": {"electrons_per_atom": 4.0, "centre_eV": -2.14, "lower_mark_eV": -4.5, "upper_mark_eV": -0.5}, "Ir 5d": {"electrons_per_atom": 7.8, "centre_eV": -3.36, "lower_mark_eV": -4.7, "upper_mark_eV": -1.7}}, "states_at_the_fermi_level_per_eV_per_atom": 0.9, "mean_states_per_eV_per_atom_in_ranges_from_the_fermi_level": {"−1.5 to 0 eV": 1.02, "−0.3 to 0 eV": 0.74, "0 to 0.3 eV": 0.86, "0 to 1.5 eV": 0.66}, "shares_at_the_fermi_level_percent": {"Ta 5d": 82, "Ir 5d": 4, "the rest": 14}, "states_at_the_fermi_level_per_eV_per_atom_of_its_element": {"Ta 5d": 0.84, "Ir 5d": 0.31}}, "ground_state": {"method": "r²SCAN", "program": "our DFT code", "energy_above_hull_meV_per_atom": 11, "magnetic_order": "none"}, "notes_on_the_results": {"notes": ["Within 1.5 eV of the Fermi level the density of states, per eV and atom and averaged over about 0.1 eV, is highest (1.48) at the lower end of that range. Within 1.5 eV of the Fermi level it is lowest (0.43) at +0.85 eV."]}, "run_times": {"this_property": ["Our DFT code, r²SCAN single point with density of states (8 atoms, 7×7×7 k-mesh, 13×13×13 k-mesh for the density of states): 18 s on 4 vCPUs (AMD EPYC)."]}}